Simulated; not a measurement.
{"series": "Adsorption of light diatomic gases on Ge(100)-(2×1), with one Cl on each dimer atom", "what_changes": "the molecule", "about": "These values are gathered from the members' own records, and the series may have further members that aren't given here. A pair of members is compared in the methods that have both. The methods disagree on it if two put it in opposite orders, each by more than any stated margin, and it's otherwise too close to tell if one is within that margin. Signs are counted likewise. A percentage is null where the mean size is within the margin. Agreement between methods doesn't show that they're right.", "quantities": [{"quantity": "adsorption energy, in eV", "methods_and_checks": ["Plane-wave PAW DFT, with one adsorbate in a periodic slab's cell. A learned potential proposed the poses, r²SCAN+rVV10 relaxed the best, and the other functionals took its lowest structure, which they relaxed again on metals and left as it was elsewhere, so another form may be lower in them. Each value is for the lowest structure found in which the adsorbate stays whole, counted from the clean slab and the free adsorbate, and is negative for binding. A member that reacted in every start, or in effect in its lowest structure, is missing. Reactions weren't searched for and no barrier was calculated, so a member with no remark on a lower product may be only metastable too. Members can also differ in their cell, as each one's coverage shows, and unlike surfaces in their slab's thickness and in how fully they're ended."], "members": [{"member": "H2", "note": "0.8 per nm²; no bond to the surface; its class is unchecked against measurements", "r²SCAN+rVV10": -0.04, "rev-vdW-DF2": -0.04, "RPBE-D3": -0.05, "HSE06-D3": -0.06, "ωB97M-V": -0.05}, {"member": "N2", "note": "0.8 per nm²; no bond to the surface; its class is unchecked against measurements", "r²SCAN+rVV10": -0.09, "rev-vdW-DF2": -0.08, "RPBE-D3": -0.1, "HSE06-D3": -0.1, "ωB97M-V": -0.1}, {"member": "CO", "note": "0.8 per nm²; no bond to the surface; its class is unchecked against measurements", "r²SCAN+rVV10": -0.1, "rev-vdW-DF2": -0.09, "RPBE-D3": -0.1, "HSE06-D3": -0.12, "ωB97M-V": -0.1}, {"member": "NO", "note": "0.8 per nm²; no bond to the surface, reaching below the outermost atoms; the search also met a lower product of a reaction, at -0.60 eV in r²SCAN+rVV10; its class is unchecked against measurements", "r²SCAN+rVV10": -0.15, "rev-vdW-DF2": -0.12, "RPBE-D3": 0.02, "HSE06-D3": 0.0, "ωB97M-V": -0.07}, {"member": "O2", "note": "0.8 per nm²; O bonded to the surface's Ge at 1.78 Å, with 1 Ge–Ge and 1 Ge–Cl bonds of the slab opened, reaching below the outermost atoms; the search also met a lower product of a reaction, at -1.21 eV in r²SCAN+rVV10; its class is unchecked against measurements; its own record has a doubt", "r²SCAN+rVV10": -0.32, "rev-vdW-DF2": -0.4, "RPBE-D3": 0.05, "HSE06-D3": -0.02, "ωB97M-V": -0.45}], "agreement": {"margin": 0.05, "all methods": {"on_each_member's_sign": {"agree": 2, "disagree": 0, "too_close_to_tell": 3}, "on_each_pair's_order": {"agree": 0, "disagree": 5, "too_close_to_tell": 5}}, "rev-vdW-DF2 against r²SCAN+rVV10": {"on_each_member's_sign": {"agree": 4, "disagree": 0, "too_close_to_tell": 1}, "on_each_pair's_order": {"agree": 5, "disagree": 0, "too_close_to_tell": 5}, "mean_difference": -0.006, "mean_absolute_difference_as_percent_of_the_mean_size": 18.6, "mean_absolute_difference_in_changes_between_members_as_percent_of_their_mean_size": 37.1}, "RPBE-D3 against r²SCAN+rVV10": {"on_each_member's_sign": {"agree": 2, "disagree": 0, "too_close_to_tell": 3}, "on_each_pair's_order": {"agree": 0, "disagree": 5, "too_close_to_tell": 5}, "mean_difference": 0.104, "mean_absolute_difference_as_percent_of_the_mean_size": 80.0, "mean_absolute_difference_in_changes_between_members_as_percent_of_their_mean_size": 151.6}, "HSE06-D3 against r²SCAN+rVV10": {"on_each_member's_sign": {"agree": 2, "disagree": 0, "too_close_to_tell": 3}, "on_each_pair's_order": {"agree": 1, "disagree": 4, "too_close_to_tell": 5}, "mean_difference": 0.08, "mean_absolute_difference_as_percent_of_the_mean_size": 71.4, "mean_absolute_difference_in_changes_between_members_as_percent_of_their_mean_size": 130.6}, "ωB97M-V against r²SCAN+rVV10": {"on_each_member's_sign": {"agree": 4, "disagree": 0, "too_close_to_tell": 1}, "on_each_pair's_order": {"agree": 4, "disagree": 0, "too_close_to_tell": 6}, "mean_difference": -0.014, "mean_absolute_difference_as_percent_of_the_mean_size": 32.9, "mean_absolute_difference_in_changes_between_members_as_percent_of_their_mean_size": 69.4}}}]}